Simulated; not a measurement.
{"series": "On Cu(111) with an adatom, one Cu atom takes 2 Cl and then one PMe₃ after another", "what_changes": "their number", "about": "These values are gathered from the members' own records, and the series may have further members that aren't given here. A pair of members is compared in the methods that have both. The methods disagree on it if two put it in opposite orders, each by more than any stated margin, and it's otherwise too close to tell if one is within that margin. Signs are counted likewise. A percentage is null where the mean size is within the margin. Agreement between methods doesn't show that they're right.", "quantities": [{"quantity": "the energy to take up the last ligand, in eV", "methods_and_checks": ["A model of a step in thermal atomic layer etching. Materials and reagents are varied systematically, so this pair needn't be a known or workable etch. Each value is the energy of its equation's right side less the left, so a large positive one is a very unfavourable step. What isn't in square brackets is a gas. Each gas is the one written molecule, though some would condense or form dimers, as those of Al and Ga do strongly. Plane-wave PAW DFT, with no zero-point terms. Learned potentials proposed the structures, r²SCAN+rVV10 converged them, and any other method is a single point on those. RPBE has no dispersion term, so can put a state that dispersion binds, as it does a large adsorbed molecule, far too high. This sort of step hasn't been checked against measurements on surfaces."], "members": [{"member": "1", "note": "[Cu with 2 Cl] + PMe₃ → [Cu with 2 Cl and 1 PMe₃]. With 2 Cl and 1 PMe₃, a ligand is mainly bonded to a terrace atom. PMe₃ is trimethylphosphine. Its own record lists a doubt.", "r²SCAN+rVV10": -1.76, "rev-vdW-DF2": -1.46, "RPBE": -0.52}, {"member": "2", "note": "[Cu with 2 Cl and 1 PMe₃] + PMe₃ → [Cu with 2 Cl and 2 PMe₃]. With 2 Cl and 1 PMe₃, a ligand is mainly bonded to a terrace atom. PMe₃ is trimethylphosphine. By a learned potential, the surface with 2 Cl and 2 PMe₃ on its Cu atom is metastable by about 1.3 eV. Its own record lists a doubt.", "r²SCAN+rVV10": -0.8, "rev-vdW-DF2": -0.69, "RPBE": -0.06}], "agreement": {"margin": 0.03, "all methods but RPBE": {"on_each_member's_sign": {"agree": 2, "disagree": 0}, "on_each_pair's_order": {"agree": 1, "disagree": 0}}, "all methods": {"on_each_member's_sign": {"agree": 2, "disagree": 0}, "on_each_pair's_order": {"agree": 1, "disagree": 0}}, "rev-vdW-DF2 against r²SCAN+rVV10": {"on_each_member's_sign": {"agree": 2, "disagree": 0}, "on_each_pair's_order": {"agree": 1, "disagree": 0}, "mean_difference": 0.205, "mean_absolute_difference_as_percent_of_the_mean_size": 16.0, "mean_absolute_difference_in_changes_between_members_as_percent_of_their_mean_size": 19.8}, "RPBE against r²SCAN+rVV10": {"on_each_member's_sign": {"agree": 2, "disagree": 0}, "on_each_pair's_order": {"agree": 1, "disagree": 0}, "mean_difference": 0.99, "mean_absolute_difference_as_percent_of_the_mean_size": 77.3, "mean_absolute_difference_in_changes_between_members_as_percent_of_their_mean_size": 52.1}}}, {"quantity": "the energy for the atom to leave with its ligands, in eV", "methods_and_checks": ["A model of a step in thermal atomic layer etching. Materials and reagents are varied systematically, so this pair needn't be a known or workable etch. Each value is the energy of its equation's right side less the left, so a large positive one is a very unfavourable step. What isn't in square brackets is a gas. Each gas is the one written molecule, though some would condense or form dimers, as those of Al and Ga do strongly. Plane-wave PAW DFT, with no zero-point terms. Learned potentials proposed the structures, r²SCAN+rVV10 converged them, and any other method is a single point on those. RPBE has no dispersion term, so can put a state that dispersion binds, as it does a large adsorbed molecule, far too high. This sort of step hasn't been checked against measurements on surfaces."], "members": [{"member": "1", "note": "[Cu with 2 Cl and 1 PMe₃] → [flat surface] + CuCl₂(PMe₃). With 2 Cl and 1 PMe₃, a ligand is mainly bonded to a terrace atom. Its own record lists a doubt.", "r²SCAN+rVV10": 3.26, "rev-vdW-DF2": 2.76, "RPBE": 1.08}, {"member": "2", "note": "[Cu with 2 Cl and 2 PMe₃] → [flat surface] + CuCl₂(PMe₃)₂. By a learned potential, the surface with 2 Cl and 2 PMe₃ on its Cu atom is metastable by about 1.3 eV. Its own record lists a doubt.", "r²SCAN+rVV10": 2.94, "rev-vdW-DF2": 2.46, "RPBE": 0.6}], "agreement": {"margin": 0.03, "all methods but RPBE": {"on_each_member's_sign": {"agree": 2, "disagree": 0}, "on_each_pair's_order": {"agree": 1, "disagree": 0}}, "all methods": {"on_each_member's_sign": {"agree": 2, "disagree": 0}, "on_each_pair's_order": {"agree": 1, "disagree": 0}}, "rev-vdW-DF2 against r²SCAN+rVV10": {"on_each_member's_sign": {"agree": 2, "disagree": 0}, "on_each_pair's_order": {"agree": 1, "disagree": 0}, "mean_difference": -0.49, "mean_absolute_difference_as_percent_of_the_mean_size": 15.8, "mean_absolute_difference_in_changes_between_members_as_percent_of_their_mean_size": 6.3}, "RPBE against r²SCAN+rVV10": {"on_each_member's_sign": {"agree": 2, "disagree": 0}, "on_each_pair's_order": {"agree": 1, "disagree": 0}, "mean_difference": -2.26, "mean_absolute_difference_as_percent_of_the_mean_size": 72.9, "mean_absolute_difference_in_changes_between_members_as_percent_of_their_mean_size": 50.0}}}, {"quantity": "the energy of the whole removal from this site, in eV", "methods_and_checks": ["A model of a step in thermal atomic layer etching. Materials and reagents are varied systematically, so this pair needn't be a known or workable etch. Each value is the energy of its equation's right side less the left, so a large positive one is a very unfavourable step. What isn't in square brackets is a gas. Each gas is the one written molecule, though some would condense or form dimers, as those of Al and Ga do strongly. Plane-wave PAW DFT, with no zero-point terms. Learned potentials proposed the structures, r²SCAN+rVV10 converged them, and any other method is a single point on those. RPBE has no dispersion term, so can put a state that dispersion binds, as it does a large adsorbed molecule, far too high. This sort of step hasn't been checked against measurements on surfaces."], "members": [{"member": "1", "note": "[surface] + 2 HCl + PMe₃ → [flat surface] + CuCl₂(PMe₃) + H₂. Its own record lists a doubt.", "r²SCAN+rVV10": -1.42, "rev-vdW-DF2": -1.15, "RPBE": -1.08}, {"member": "2", "note": "[surface] + 2 HCl + 2 PMe₃ → [flat surface] + CuCl₂(PMe₃)₂ + H₂. Its own record lists a doubt.", "r²SCAN+rVV10": -2.55, "rev-vdW-DF2": -2.14, "RPBE": -1.62}], "agreement": {"margin": 0.03, "all methods but RPBE": {"on_each_member's_sign": {"agree": 2, "disagree": 0}, "on_each_pair's_order": {"agree": 1, "disagree": 0}}, "all methods": {"on_each_member's_sign": {"agree": 2, "disagree": 0}, "on_each_pair's_order": {"agree": 1, "disagree": 0}}, "rev-vdW-DF2 against r²SCAN+rVV10": {"on_each_member's_sign": {"agree": 2, "disagree": 0}, "on_each_pair's_order": {"agree": 1, "disagree": 0}, "mean_difference": 0.34, "mean_absolute_difference_as_percent_of_the_mean_size": 17.1, "mean_absolute_difference_in_changes_between_members_as_percent_of_their_mean_size": 12.4}, "RPBE against r²SCAN+rVV10": {"on_each_member's_sign": {"agree": 2, "disagree": 0}, "on_each_pair's_order": {"agree": 1, "disagree": 0}, "mean_difference": 0.635, "mean_absolute_difference_as_percent_of_the_mean_size": 32.0, "mean_absolute_difference_in_changes_between_members_as_percent_of_their_mean_size": 52.2}}}, {"quantity": "the energy of the whole removal from the bulk crystal, in eV", "methods_and_checks": ["A model of a step in thermal atomic layer etching. Materials and reagents are varied systematically, so this pair needn't be a known or workable etch. Each value is the energy of its equation's right side less the left, so a large positive one is a very unfavourable step. What isn't in square brackets is a gas. Each gas is the one written molecule, though some would condense or form dimers, as those of Al and Ga do strongly. Plane-wave PAW DFT, with no zero-point terms. Learned potentials proposed the structures, r²SCAN+rVV10 converged them, and any other method is a single point on those. RPBE has no dispersion term, so can put a state that dispersion binds, as it does a large adsorbed molecule, far too high. This sort of step hasn't been checked against measurements on surfaces."], "members": [{"member": "1", "note": "[Cu's share of the crystal] + 2 HCl + PMe₃ → CuCl₂(PMe₃) + H₂. Its own record lists a doubt.", "r²SCAN+rVV10": -0.46, "rev-vdW-DF2": -0.32, "RPBE": -0.36}, {"member": "2", "note": "[Cu's share of the crystal] + 2 HCl + 2 PMe₃ → CuCl₂(PMe₃)₂ + H₂. Its own record lists a doubt.", "r²SCAN+rVV10": -1.58, "rev-vdW-DF2": -1.31, "RPBE": -0.9}], "agreement": {"margin": 0.03, "all methods but RPBE": {"on_each_member's_sign": {"agree": 2, "disagree": 0}, "on_each_pair's_order": {"agree": 1, "disagree": 0}}, "all methods": {"on_each_member's_sign": {"agree": 2, "disagree": 0}, "on_each_pair's_order": {"agree": 1, "disagree": 0}}, "rev-vdW-DF2 against r²SCAN+rVV10": {"on_each_member's_sign": {"agree": 2, "disagree": 0}, "on_each_pair's_order": {"agree": 1, "disagree": 0}, "mean_difference": 0.205, "mean_absolute_difference_as_percent_of_the_mean_size": 20.1, "mean_absolute_difference_in_changes_between_members_as_percent_of_their_mean_size": 11.6}, "RPBE against r²SCAN+rVV10": {"on_each_member's_sign": {"agree": 2, "disagree": 0}, "on_each_pair's_order": {"agree": 1, "disagree": 0}, "mean_difference": 0.39, "mean_absolute_difference_as_percent_of_the_mean_size": 38.2, "mean_absolute_difference_in_changes_between_members_as_percent_of_their_mean_size": 51.8}}}]}